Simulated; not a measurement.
{"series": "Ordered monolayers: R = 11-hydroxyundecyl; R–PO(OH)₂ → RPO₃H* + H*", "what_changes": "the face", "about": "These values are gathered from the members' own records, and the series may have further members that aren't given here. A pair of members is compared in the methods that have both. The methods disagree on it if two put it in opposite orders, each by more than any stated margin, and it's otherwise too close to tell if one is within that margin. Signs are counted likewise. A percentage is null where the mean size is within the margin. Agreement between methods doesn't show that they're right.", "quantities": [{"quantity": "the energy of the equation, per molecule, in eV", "methods_and_checks": ["Plane-wave PAW DFT in VASP 6.6.1, at 0 K with no vibrations. rev-vdW-DF2 relaxed the structures, and r²SCAN+rVV10, optB88-vdW and BEEF-vdW are single points on those. Each member's value is that of its density nearest to close packing, of up to three, leaving out any so crowded that a sparser layer is over 0.1 eV lower per molecule and lower even per area, and if possible any with an unbound molecule. Its note gives that density, which also moves its values. These calculations missed our marks against measured monolayers, as their changes of work function are off by 69 to 87%, mostly too negative, and their energies are unchecked. A second, harder search of 55 random layers found a packing over 0.1 eV lower for 3 of them, by up to 0.3 eV (16%). It moved their changes of work function, which depend strongly on the packing, by about 0.14 eV (12%) on average, and by up to 1.6 eV."], "members": [{"member": "bare AlN(10-10)", "note": "At 4.32 molecules per nm². Protons moved as it relaxed. In each cell the molecules have given 4 to the face, where by the equation they give 2. The values are of the relaxed structure. The molecules have pulled 1 Al a cell out of the face, so they may go on to etch it.", "rev-vdW-DF2": -6.46, "r²SCAN+rVV10": -6.87, "optB88-vdW": -7.1, "BEEF-vdW": -6.01}, {"member": "bare Cu₂O(111)", "note": "At 3.23 molecules per nm². One of the face's Cu has moved by 1.4 Å under the layer, and the values include that change of the face.", "rev-vdW-DF2": -3.03, "r²SCAN+rVV10": -3.2, "optB88-vdW": -3.53, "BEEF-vdW": -2.72}, {"member": "bare GaN(10-10)", "note": "At 4.06 molecules per nm². Protons moved as it relaxed. In each cell the molecules have given 3 to the face, where by the equation they give 2. The values are of the relaxed structure.", "rev-vdW-DF2": -5.19, "r²SCAN+rVV10": -5.56, "optB88-vdW": -5.76, "BEEF-vdW": -4.68}, {"member": "bare anatase TiO₂(101)", "note": "At 5.17 molecules per nm². Protons moved as it relaxed. In each cell the molecules have given 1 to the face, where by the equation they give 2. The values are of the relaxed structure.", "rev-vdW-DF2": -2.86, "r²SCAN+rVV10": -3.08, "optB88-vdW": -3.41, "BEEF-vdW": -2.02}, {"member": "bare monoclinic HfO₂(-111)", "note": "At 4.58 molecules per nm². A proton has passed between the cell's heads, which hold 0 and 2 acidic H, so the equation gives only their average form.", "rev-vdW-DF2": -3.58, "r²SCAN+rVV10": -3.9, "optB88-vdW": -4.09, "BEEF-vdW": -2.64}, {"member": "bare monoclinic HfO₂(001)", "note": "At 3.79 molecules per nm². One of the face's O has moved by 0.8 Å under the layer, and the values include that change of the face.", "rev-vdW-DF2": -4.29, "r²SCAN+rVV10": -4.69, "optB88-vdW": -4.85, "BEEF-vdW": -3.32}, {"member": "bare monoclinic WO₃(001)", "note": "At 3.69 molecules per nm². Protons moved as it relaxed. In each cell the molecules have given none to the face, where by the equation they give 2. The values are of the relaxed structure.", "rev-vdW-DF2": -2.79, "r²SCAN+rVV10": -2.95, "optB88-vdW": -3.33, "BEEF-vdW": -2.0}, {"member": "bare monoclinic ZrO₂(-111)", "note": "At 4.51 molecules per nm². A proton has passed between the cell's heads, which hold 0 and 2 acidic H, so the equation gives only their average form.", "rev-vdW-DF2": -3.46, "r²SCAN+rVV10": -3.75, "optB88-vdW": -3.98, "BEEF-vdW": -2.56}, {"member": "bare rutile SnO₂(110)", "note": "At 3.11 molecules per nm². A proton has passed between the cell's heads, which hold 0 and 2 acidic H, so the equation gives only their average form.", "rev-vdW-DF2": -4.18, "r²SCAN+rVV10": -4.65, "optB88-vdW": -4.7, "BEEF-vdW": -3.46}, {"member": "bare rutile TiO₂(110)", "note": "At 3.49 molecules per nm². Protons moved as it relaxed. In each cell the molecules have given 1 to the face, where by the equation they give 2. The values are of the relaxed structure.", "rev-vdW-DF2": -3.35, "r²SCAN+rVV10": -3.63, "optB88-vdW": -3.89, "BEEF-vdW": -2.52}, {"member": "bare wurtzite ZnO(10-10)", "note": "At 3.98 molecules per nm². A proton has passed between the cell's heads, which hold 0 and 2 acidic H, so the equation gives only their average form.", "rev-vdW-DF2": -3.79, "r²SCAN+rVV10": -4.05, "optB88-vdW": -4.32, "BEEF-vdW": -3.24}, {"member": "bare α-Al₂O₃(0001)", "note": "At 5.11 molecules per nm². Protons moved as it relaxed. In each cell the molecules have given 2 to the face, where by the equation they give 1. The values are of the relaxed structure. One of the face's Al has moved by 1.9 Å under the layer, and the values include that change of the face.", "rev-vdW-DF2": -4.27, "r²SCAN+rVV10": -4.64, "optB88-vdW": -4.87, "BEEF-vdW": -3.41}], "agreement": {"margin": 0.1, "all methods": {"on_each_member's_sign": {"agree": 12, "disagree": 0}, "on_each_pair's_order": {"agree": 56, "disagree": 3, "too_close_to_tell": 7}}, "r²SCAN+rVV10 against rev-vdW-DF2": {"on_each_member's_sign": {"agree": 12, "disagree": 0}, "on_each_pair's_order": {"agree": 62, "disagree": 0, "too_close_to_tell": 4}, "mean_difference": -0.31, "mean_absolute_difference_as_percent_of_the_mean_size": 7.9, "mean_absolute_difference_in_changes_between_members_as_percent_of_their_mean_size": 10.0}, "optB88-vdW against rev-vdW-DF2": {"on_each_member's_sign": {"agree": 12, "disagree": 0}, "on_each_pair's_order": {"agree": 62, "disagree": 0, "too_close_to_tell": 4}, "mean_difference": -0.548, "mean_absolute_difference_as_percent_of_the_mean_size": 13.9, "mean_absolute_difference_in_changes_between_members_as_percent_of_their_mean_size": 3.8}, "BEEF-vdW against rev-vdW-DF2": {"on_each_member's_sign": {"agree": 12, "disagree": 0}, "on_each_pair's_order": {"agree": 56, "disagree": 3, "too_close_to_tell": 7}, "mean_difference": 0.723, "mean_absolute_difference_as_percent_of_the_mean_size": 18.3, "mean_absolute_difference_in_changes_between_members_as_percent_of_their_mean_size": 21.2}}}, {"quantity": "the change of work function, in eV", "methods_and_checks": ["Plane-wave PAW DFT in VASP 6.6.1, at 0 K with no vibrations. rev-vdW-DF2 relaxed the structures, and r²SCAN+rVV10, optB88-vdW and BEEF-vdW are single points on those. Each member's value is that of its density nearest to close packing, of up to three, leaving out any so crowded that a sparser layer is over 0.1 eV lower per molecule and lower even per area, and if possible any with an unbound molecule. Its note gives that density, which also moves its values. These calculations missed our marks against measured monolayers, as their changes of work function are off by 69 to 87%, mostly too negative, and their energies are unchecked. A second, harder search of 55 random layers found a packing over 0.1 eV lower for 3 of them, by up to 0.3 eV (16%). It moved their changes of work function, which depend strongly on the packing, by about 0.14 eV (12%) on average, and by up to 1.6 eV."], "members": [{"member": "bare AlN(10-10)", "note": "At 4.32 molecules per nm². Protons moved as it relaxed. In each cell the molecules have given 4 to the face, where by the equation they give 2. The values are of the relaxed structure. The molecules have pulled 1 Al a cell out of the face, so they may go on to etch it.", "rev-vdW-DF2": -0.04, "r²SCAN+rVV10": 0.06, "optB88-vdW": -0.02, "BEEF-vdW": 0.15}, {"member": "bare Cu₂O(111)", "note": "At 3.23 molecules per nm². One of the face's Cu has moved by 1.4 Å under the layer, and the values include that change of the face.", "rev-vdW-DF2": -0.58, "r²SCAN+rVV10": -0.57, "optB88-vdW": -0.57, "BEEF-vdW": -0.44}, {"member": "bare GaN(10-10)", "note": "At 4.06 molecules per nm². Protons moved as it relaxed. In each cell the molecules have given 3 to the face, where by the equation they give 2. The values are of the relaxed structure.", "rev-vdW-DF2": 1.4, "r²SCAN+rVV10": 1.52, "optB88-vdW": 1.43, "BEEF-vdW": 1.59}, {"member": "bare anatase TiO₂(101)", "note": "At 5.17 molecules per nm². Protons moved as it relaxed. In each cell the molecules have given 1 to the face, where by the equation they give 2. The values are of the relaxed structure.", "rev-vdW-DF2": -0.81, "r²SCAN+rVV10": -0.8, "optB88-vdW": -0.8, "BEEF-vdW": -0.75}, {"member": "bare monoclinic HfO₂(-111)", "note": "At 4.58 molecules per nm². A proton has passed between the cell's heads, which hold 0 and 2 acidic H, so the equation gives only their average form.", "rev-vdW-DF2": -1.0, "r²SCAN+rVV10": -0.96, "optB88-vdW": -0.98, "BEEF-vdW": -0.88}, {"member": "bare monoclinic HfO₂(001)", "note": "At 3.79 molecules per nm². One of the face's O has moved by 0.8 Å under the layer, and the values include that change of the face.", "rev-vdW-DF2": -1.83, "r²SCAN+rVV10": -1.86, "optB88-vdW": -1.84, "BEEF-vdW": -1.79}, {"member": "bare monoclinic WO₃(001)", "note": "At 3.69 molecules per nm². Protons moved as it relaxed. In each cell the molecules have given none to the face, where by the equation they give 2. The values are of the relaxed structure.", "rev-vdW-DF2": -1.78, "r²SCAN+rVV10": -1.8, "optB88-vdW": -1.79, "BEEF-vdW": -1.77}, {"member": "bare monoclinic ZrO₂(-111)", "note": "At 4.51 molecules per nm². A proton has passed between the cell's heads, which hold 0 and 2 acidic H, so the equation gives only their average form.", "rev-vdW-DF2": -0.82, "r²SCAN+rVV10": -0.77, "optB88-vdW": -0.8, "BEEF-vdW": -0.7}, {"member": "bare rutile SnO₂(110)", "note": "At 3.11 molecules per nm². A proton has passed between the cell's heads, which hold 0 and 2 acidic H, so the equation gives only their average form.", "rev-vdW-DF2": -1.37, "r²SCAN+rVV10": -1.42, "optB88-vdW": -1.37, "BEEF-vdW": -1.31}, {"member": "bare rutile TiO₂(110)", "note": "At 3.49 molecules per nm². Protons moved as it relaxed. In each cell the molecules have given 1 to the face, where by the equation they give 2. The values are of the relaxed structure.", "rev-vdW-DF2": -1.62, "r²SCAN+rVV10": -1.64, "optB88-vdW": -1.62, "BEEF-vdW": -1.56}, {"member": "bare wurtzite ZnO(10-10)", "note": "At 3.98 molecules per nm². A proton has passed between the cell's heads, which hold 0 and 2 acidic H, so the equation gives only their average form.", "rev-vdW-DF2": 0.77, "r²SCAN+rVV10": 0.88, "optB88-vdW": 0.78, "BEEF-vdW": 0.91}, {"member": "bare α-Al₂O₃(0001)", "note": "At 5.11 molecules per nm². Protons moved as it relaxed. In each cell the molecules have given 2 to the face, where by the equation they give 1. The values are of the relaxed structure. One of the face's Al has moved by 1.9 Å under the layer, and the values include that change of the face.", "rev-vdW-DF2": -0.89, "r²SCAN+rVV10": -0.77, "optB88-vdW": -0.87, "BEEF-vdW": -0.72}], "agreement": {"margin": 0.3, "all methods": {"on_each_member's_sign": {"agree": 11, "disagree": 0, "too_close_to_tell": 1}, "on_each_pair's_order": {"agree": 53, "disagree": 0, "too_close_to_tell": 13}}, "r²SCAN+rVV10 against rev-vdW-DF2": {"on_each_member's_sign": {"agree": 11, "disagree": 0, "too_close_to_tell": 1}, "on_each_pair's_order": {"agree": 53, "disagree": 0, "too_close_to_tell": 13}, "mean_difference": 0.0367, "mean_absolute_difference_as_percent_of_the_mean_size": 5.3, "mean_absolute_difference_in_changes_between_members_as_percent_of_their_mean_size": 6.6}, "optB88-vdW against rev-vdW-DF2": {"on_each_member's_sign": {"agree": 11, "disagree": 0, "too_close_to_tell": 1}, "on_each_pair's_order": {"agree": 53, "disagree": 0, "too_close_to_tell": 13}, "mean_difference": 0.01, "mean_absolute_difference_as_percent_of_the_mean_size": 1.2, "mean_absolute_difference_in_changes_between_members_as_percent_of_their_mean_size": 1.3}, "BEEF-vdW against rev-vdW-DF2": {"on_each_member's_sign": {"agree": 11, "disagree": 0, "too_close_to_tell": 1}, "on_each_pair's_order": {"agree": 53, "disagree": 0, "too_close_to_tell": 13}, "mean_difference": 0.108, "mean_absolute_difference_as_percent_of_the_mean_size": 10.1, "mean_absolute_difference_in_changes_between_members_as_percent_of_their_mean_size": 6.4}}}]}